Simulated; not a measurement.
{"material": "Pm-3m SrMnO₃(110) on Fm-3m CsH(110)", "family": "junctions of semiconductors and insulators", "design": {"substrate": "CsH", "film": "SrMnO3", "fit": 1}, "method": "One abrupt interface between two stoichiometric slabs in vacuum, at 0 K, with the film strained to the substrate. Indices are on the axes of each space group's standard setting. Each crystal was relaxed beforehand in r²SCAN+rVV10 in VASP. The learned potential PET-MAD ranked its faces and endings, and with D3 chose the arrangement, and but for magnetic metals and some other magnets set the film's thinning and inner displacements and each slab's far face, which DFT holds as they are. r²SCAN+rVV10 in our DFT code (PAW, 480 eV, dipole correction) relaxed up to 6 Å on each side of the interface, and the same atoms of each slab alone, for up to three pairs of endings. The values are those of the pair with the highest work of separation less the cost of its two cuts, which is the potential's less what the bare slabs gain in DFT. That pair's bare film is then compared, by its shape, with a table, made once beforehand, of the substrates that this library's calculations relaxed for the same cut of its face. Here the most like of them lies clearly above the lowest in a cell that tiles this one, of those with no more paired anions. So the film is also started from that lowest slab, strained to fit, and relaxed and run in the same way as the search's. It ends 0.37 J/m² lower, so the work of separation, the film's bare levels and the dipole are that film's. The field that carries the film's band edges to the interface in the joined cell is still fitted with the search's own film. Band edges are those of the unstrained bulk crystals in HSE06, plus any spin–orbit shift, lined up by the atoms' potentials in each slab's middle, and followed to the interface along any field there. The spin–orbit shifts of CsH are from r²SCAN in VASP.", "check_against_measurements": {"summary": "The valence offsets were compared with published measurements on 103 pairs, whatever face was measured, and the conduction offsets on 40, many of them derived from measured gaps. They were 0.91 and 0.93 eV off (root mean square). Half of the valence offsets were within 0.38 eV, but 19 missed by over 1 eV, and the worst by 3.9 eV. Sorted afterwards, those with a face that is said to be made neutral by a partly filled plane, or with a warning of a field, did no better than predicting no change, and those with a gap of over 6 eV were about 1.2 eV off. The work and the dipole are unchecked. About a fifth of the library was added after this comparison: most of its magnets, ordered alloys and semimetals, every crystal of over 24 atoms, and those with Pr, Nd or a noble gas.", "properties": {"valence offset": {"bar": "missed, with a mean error in a change of 0.92 eV, against a bar of 0.35 and 1.76 for predicting no change", "least_change_taken_as_resolved": "0.95 eV"}, "conduction offset": {"bar": "missed, with a mean error in a change of 0.70 eV, against a bar of 0.35 and 1.42 for predicting no change", "least_change_taken_as_resolved": "0.95 eV"}}}, "known_limit": "Our DFT code often warns that a k-mesh, which is shifted off Γ, lacks the crystal's symmetry. For 107 bulk crystals with that warning, the HSE06 gaps were within 0.1 eV of VASP's. Its effect on the slabs is untested.", "warnings": ["HSE06 can miss a magnet's gap by over 1 eV. It makes those of iron(III)'s and chromium(III)'s oxides too wide, and those of manganese(II)'s compounds too narrow.", "Nothing tests how far the two crystals would react in time, or whether this interface could be grown. Other faces, endings or oxygen contents can give very different values."], "caution": "Some of these results are doubtful; see the notes after them.", "substrate": {"formula": "CsH", "space_group": "Fm-3m", "lattice_lengths_A": [6.315, 6.315, 6.315], "face": "(110)", "cells_in_the_ending": 1, "outer_planes_before_relaxing": "CsH, CsH at 2.2 Å", "on_the_relaxed_bare_face": "each element's outermost atom lies at a depth of 0.0 Å for Cs and 0.2 Å for H", "hse06_gap_eV": 3.22, "r2scan_rvv10_gap_without_spin_orbit_coupling_eV": 2.56, "spin_orbit_coupling_included": true, "bare_ionisation_energy_eV": 3.54, "bare_electron_affinity_eV": 0.32}, "film": {"formula": "SrMnO3", "space_group": "Pm-3m", "lattice_lengths_A": [3.789, 3.789, 3.789], "face": "(110)", "cells_in_the_ending": 1, "outer_planes_before_relaxing": "O₂, Sr₂Mn₂O₂ at 1.3 Å, O₄ at 2.7 Å (the cut goes through a plane of O₄, and leaves it partly filled, with O₂)", "on_the_relaxed_bare_face": "each element's outermost atom lies at a depth of 0.0 Å for O, 1.0 Å for Sr and 1.1 Å for Mn", "space_group_note": "The group is that without the spins. The cell was relaxed in a magnetic order of lower symmetry.", "note": "The lattice lengths are the unstrained crystal's, and the bare levels the strained film's.", "hse06_gap_eV": 1.95, "r2scan_rvv10_gap_without_spin_orbit_coupling_eV": 0.97, "spin_orbit_coupling_included": false, "bare_ionisation_energy_eV": null, "bare_electron_affinity_eV": null}, "fit": "2 cells of SrMnO₃(110) on 3 of CsH(110), with [001] along [1-1-2], in 84.6 Å² and 234 atoms; the film is strained by +2.1% and +2.1% in the plane and −0.8% along its normal", "values": {"valence_offset_eV": -1.68, "conduction_offset_eV": -2.95, "work_of_separation_J_per_m2": 0.55, "shortest_distance_across_A": 1.66, "interface_dipole_eV": null, "alignment": "staggered (type II), with the lower conduction edge in SrMnO₃ and the higher valence edge in CsH"}, "standard_errors": {"valence_offset_eV": 0.2, "conduction_offset_eV": 0.2, "interface_dipole_eV": null}, "definitions": {"valence_offset_eV": "The film's valence edge less the substrate's.", "conduction_offset_eV": "The film's conduction edge less the substrate's.", "work_of_separation_J_per_m2": "The energy to part the interface into two relaxed slabs, with the film still strained.", "shortest_distance_across_A": "The shortest distance between an atom of the substrate and one of the film.", "interface_dipole_eV": "How far joining raises the film's levels against the substrate's, from where a common vacuum level puts them.", "standard_errors": "Rough allowances for tied endings, a field in a slab, charge in r²SCAN's bands or a semimetal's gap on the k-mesh. They aren't statistical, and leave out the method's own error."}, "search": ["the learned potential PET-MAD, with D3's dispersion, relaxed 32 placings, and has a work of separation of 0.70 J/m² for this one, against its own bare slabs", "CsH ends, before relaxing and in one cell of its face, in CsH, CsH at 2.2 Å", "SrMnO₃ ends, before relaxing and in one cell of its face, in O₂, Sr₂Mn₂O₂ at 1.3 Å, O₄ at 2.7 Å (the cut goes through a plane of O₄, and leaves it partly filled, with O₂)", "the potential has no spin, and was given Ge in place of Mn"], "other_endings": [], "bonding": "shortest distance across 1.66 Å (Mn–H, the film's atom first); contacts within 1.17 times their covalent radii and 0.7 Å of both atoms' shortest: Mn–H 1.2 per nm² at 1.66 Å, Sr–H 1.2 per nm² at 2.57 Å, O–Cs 10.6 per nm² at 2.87–3.31 Å, Mn–Cs 1.2 per nm² at 3.69 Å", "magnetism": ["bulk SrMnO₃ is antiferromagnetic, with 2.7 µB on Mn, which came lowest from 4 collinear starts in VASP's r²SCAN before it was relaxed, by 11 meV for each magnetic atom; longer and non-collinear orders weren't tried, and the real crystal's may differ", "in our DFT code's spheres, which differ from VASP's, its magnetic atoms nearest the interface have 1.4 to 2.2 µB on Mn, against 2.2 µB on Mn at the bare face; inside the slab they have 2.2 to 2.5 µB on Mn", "SrMnO₃'s cells are counted as magnetic ones, and its slab's moments needn't cancel", "SrMnO₃'s edges leave out spin–orbit coupling", "with spins started as in the bulk, the joined cell has −0.4 µB, and its parts 0.0"], "moments_of_the_structures_atoms_bohr_magnetons": [-0.0, -0.0, -0.0, 0.0, -0.0, -0.0, -0.0, -0.0, -0.0, -0.01, -0.0, 0.0, -0.0, -0.02, -0.0, -0.0, -0.0, -0.06, -0.0, -0.0, -0.0, 0.0, -0.0, -0.0, -0.0, -0.0, -0.0, -0.01, -0.0, -0.0, -0.0, -0.03, -0.0, 0.0, 0.0, -0.01, -0.0, -0.0, -0.0, 0.0, -0.0, -0.0, -0.0, -0.0, -0.0, -0.01, -0.0, -0.0, -0.0, -0.04, 0.0, -0.0, -0.0, -0.04, 0.09, -0.09, -0.0, 2.25, 0.0, -0.0, -2.24, 0.0, -0.01, 0.0, 0.01, -0.0, 0.0, 2.37, 0.0, 0.0, -2.37, 0.0, 0.0, -0.01, -0.0, 0.01, 0.0, 2.42, 0.0, 0.0, -2.42, 0.0, -0.01, 0.01, 0.01, -0.01, -0.0, 2.41, 0.0, -0.0, -2.42, 0.0, 0.0, 0.0, -0.0, 0.0, -0.0, 2.41, 0.0, -0.0, -2.42, 0.0, 0.0, 0.0, -0.0, -0.0, -0.0, 2.41, 0.0, -0.0, -2.43, 0.0, -0.0, 0.01, 0.01, -0.0, 0.0, 2.4, -0.0, 0.0, -2.43, 0.0, 0.0, -0.0, 0.0, 0.01, -0.0, 2.29, -0.01, 0.0, -3.02, -0.0, 0.02, 0.01, -0.05, 0.07, 0.0, 2.13, 0.0, 0.0, -1.4, 0.01, -0.06, 0.13, 0.09, -0.09, -0.0, 2.25, 0.0, -0.0, -2.24, 0.0, -0.01, 0.0, 0.01, -0.0, 0.0, 2.37, 0.0, 0.0, -2.37, 0.0, 0.0, -0.01, -0.0, 0.01, 0.0, 2.42, -0.0, 0.0, -2.42, -0.0, -0.01, 0.01, 0.01, -0.01, -0.0, 2.41, 0.0, -0.0, -2.42, 0.0, 0.0, -0.0, 0.0, 0.0, 0.0, 2.41, 0.0, 0.0, -2.42, -0.0, 0.0, 0.0, 0.0, -0.0, -0.0, 2.41, 0.0, -0.0, -2.46, 0.0, 0.01, 0.01, -0.0, -0.01, 0.0, 2.24, 0.0, 0.0, -2.43, -0.0, 0.04, 0.01, -0.04, -0.02, 0.0, 2.35, 0.01, -0.0, -2.35, 0.01, 0.05, -0.02, -0.03, 0.03, -0.0, 2.19, -0.03, -0.0, -2.25, -0.01, -0.07, -0.0], "structure": {"cell_A": [[4.465, 6.315, 0.0], [-8.93, 6.315, 0.0], [0.0, 0.0, 57.6]], "symbols": "Cs H Cs H Cs H Cs H Cs H Cs H Cs H Cs H Cs H Cs H Cs H Cs H Cs H Cs H Cs H Cs H Cs H Cs H Cs H Cs H Cs H Cs H Cs H Cs H Cs H Cs H Cs H O O Sr Mn O Sr Mn O O O O O Sr Mn O Sr Mn O O O O O Sr Mn O Sr Mn O O O O O Sr Mn O Sr Mn O O O O O Sr Mn O Sr Mn O O O O O Sr Mn O Sr Mn O O O O O Sr Mn O Sr Mn O O O O O Sr Mn O Sr Mn O O O O O Sr Mn O Sr Mn O O O O O Sr Mn O Sr Mn O O O O O Sr Mn O Sr Mn O O O O O Sr Mn O Sr Mn O O O O O Sr Mn O Sr Mn O O O O O Sr Mn O Sr Mn O O O O O Sr Mn O Sr Mn O O O O O Sr Mn O Sr Mn O O O O O Sr Mn O Sr Mn O O O O O Sr Mn O Sr Mn O O O", "substrate_atoms": 54, "positions_from_the_learned_potential_A": [[-4.47, 6.31, 6.98], [-4.47, 9.47, 7.17], [-2.22, 9.48, 9.21], [-2.24, 6.32, 9.08], [-4.47, 6.31, 11.45], [-4.47, 9.47, 11.45], [-2.23, 9.47, 13.68], [-2.23, 6.31, 13.68], [-4.47, 6.31, 15.91], [-4.47, 9.47, 15.91], [-2.23, 9.47, 18.14], [-2.23, 6.31, 18.14], [-4.49, 6.39, 20.56], [-4.41, 9.51, 20.14], [-2.2, 9.37, 22.23], [-2.19, 5.95, 22.85], [-4.9, 6.16, 24.54], [-4.54, 8.63, 23.39], [4.46, 6.31, 6.98], [-0.0, 3.15, 7.17], [-6.69, 9.48, 9.21], [-6.7, 6.32, 9.08], [-0.0, 0.0, 11.45], [-0.0, 3.16, 11.45], [2.23, 3.16, 13.68], [-6.7, 6.31, 13.68], [-0.0, 0.0, 15.91], [0.0, 3.16, 15.91], [2.23, 3.16, 18.14], [-6.7, 6.31, 18.14], [4.13, 6.35, 20.58], [0.11, 3.1, 20.28], [1.76, 2.87, 22.92], [-6.96, 6.01, 22.41], [-4.6, 11.43, 24.88], [0.62, 1.76, 25.45], [-0.0, 6.31, 6.98], [-0.0, 9.47, 7.17], [-2.22, 3.16, 9.21], [2.23, 6.32, 9.08], [-0.0, 6.31, 11.45], [-0.0, 9.47, 11.45], [-2.23, 3.16, 13.68], [2.23, 6.31, 13.68], [-0.0, 6.31, 15.91], [-4.47, 3.16, 15.91], [-2.23, 3.16, 18.14], [2.23, 6.31, 18.14], [-0.05, 6.16, 20.57], [0.01, 9.38, 20.17], [-1.74, 3.17, 24.5], [1.98, 6.27, 22.98], [-0.17, 6.96, 25.0], [-4.34, 3.09, 26.99], [-2.51, 1.79, 50.62], [-0.28, 4.95, 50.62], [1.89, 5.78, 49.67], [-7.97, 5.65, 49.38], [-7.1, 7.4, 49.41], [-0.34, 2.63, 49.67], [-5.73, 8.81, 49.38], [-4.86, 10.56, 49.41], [1.85, 3.44, 48.42], [-0.33, 4.99, 47.95], [-0.39, 0.29, 48.41], [-2.57, 1.83, 47.95], [-6.93, 7.29, 46.79], [0.9, 4.12, 46.84], [2.03, 5.68, 46.84], [-4.7, 10.44, 46.79], [-1.34, 0.96, 46.84], [-0.2, 2.53, 46.84], [-2.38, 1.7, 45.41], [-0.15, 0.13, 45.58], [-0.14, 4.85, 45.41], [2.08, 3.28, 45.58], [2.04, 5.68, 44.16], [-8.0, 5.68, 44.16], [-6.89, 7.26, 44.16], [-0.19, 2.52, 44.16], [-5.77, 8.83, 44.16], [-4.66, 10.41, 44.16], [2.04, 3.31, 42.83], [-0.19, 4.89, 42.83], [-0.19, 0.15, 42.83], [-2.42, 1.73, 42.83], [-6.89, 7.26, 41.5], [0.93, 4.1, 41.5], [2.04, 5.68, 41.5], [-4.66, 10.41, 41.5], [-1.31, 0.94, 41.5], [-0.19, 2.52, 41.5], [-2.42, 1.73, 40.17], [-0.19, 0.15, 40.17], [-0.19, 4.89, 40.17], [2.04, 3.31, 40.17], [2.04, 5.68, 38.84], [-8.0, 5.68, 38.84], [-6.89, 7.26, 38.84], [-0.19, 2.52, 38.84], [-5.77, 8.83, 38.84], [-4.66, 10.41, 38.84], [2.04, 3.31, 37.51], [-0.19, 4.89, 37.51], [-0.19, 0.15, 37.51], [-2.42, 1.73, 37.51], [-6.89, 7.26, 36.18], [0.93, 4.1, 36.18], [2.04, 5.68, 36.18], [-4.66, 10.41, 36.18], [-1.31, 0.94, 36.18], [-0.19, 2.52, 36.18], [-2.42, 1.73, 34.86], [-0.19, 0.15, 34.86], [-0.19, 4.89, 34.86], [2.04, 3.31, 34.86], [2.04, 5.68, 33.53], [-8.0, 5.68, 33.53], [-6.89, 7.26, 33.53], [-0.19, 2.52, 33.53], [-5.77, 8.83, 33.53], [-4.66, 10.41, 33.53], [2.05, 3.28, 32.2], [-0.11, 4.81, 32.21], [-0.1, 0.14, 32.08], [-2.44, 1.74, 32.22], [-6.84, 7.35, 30.85], [0.9, 4.05, 30.86], [2.2, 5.73, 30.82], [-4.74, 10.41, 30.83], [-1.41, 1.0, 30.93], [-0.24, 2.37, 30.74], [1.98, 7.97, 29.52], [4.32, 6.19, 28.54], [-0.21, 4.97, 29.69], [1.9, 3.38, 29.58], [2.04, 5.48, 28.1], [-7.51, 5.66, 28.1], [-6.65, 7.25, 28.17], [0.01, 2.4, 27.82], [-5.27, 8.35, 27.79], [-5.7, 9.86, 27.14], [-0.23, 4.83, 26.88], [2.25, 7.79, 26.8], [-6.98, 4.95, 50.62], [-4.75, 8.11, 50.62], [-2.57, 8.94, 49.67], [-3.5, 2.49, 49.38], [-2.63, 4.24, 49.41], [-4.8, 5.78, 49.67], [-1.27, 5.65, 49.38], [-0.39, 7.4, 49.41], [-2.62, 6.6, 48.42], [-4.8, 8.15, 47.95], [-4.85, 3.45, 48.41], [-7.03, 4.99, 47.95], [-2.47, 4.13, 46.79], [-3.57, 7.28, 46.84], [-2.44, 8.84, 46.84], [-0.23, 7.29, 46.79], [-5.8, 4.12, 46.84], [-4.67, 5.69, 46.84], [-6.84, 4.85, 45.41], [-4.62, 3.28, 45.58], [-4.61, 8.01, 45.41], [-2.39, 6.44, 45.58], [-2.42, 8.83, 44.16], [-3.54, 2.52, 44.16], [-2.42, 4.1, 44.16], [-4.66, 5.68, 44.16], [-1.31, 5.68, 44.16], [-0.19, 7.26, 44.16], [-2.42, 6.47, 42.83], [-4.66, 8.04, 42.83], [-4.66, 3.31, 42.83], [-6.89, 4.89, 42.83], [-2.42, 4.1, 41.5], [-3.54, 7.26, 41.5], [-2.42, 8.83, 41.5], [-0.19, 7.26, 41.5], [-5.77, 4.1, 41.5], [-4.66, 5.68, 41.5], [-6.89, 4.89, 40.17], [-4.66, 3.31, 40.17], [-4.66, 8.04, 40.17], [-2.42, 6.47, 40.17], [-2.42, 8.83, 38.84], [-3.54, 2.52, 38.84], [-2.42, 4.1, 38.84], [-4.66, 5.68, 38.84], [-1.31, 5.68, 38.84], [-0.19, 7.26, 38.84], [-2.42, 6.47, 37.51], [-4.66, 8.04, 37.51], [-4.66, 3.31, 37.51], [-6.89, 4.89, 37.51], [-2.42, 4.1, 36.18], [-3.54, 7.26, 36.18], [-2.42, 8.83, 36.18], [-0.19, 7.26, 36.18], [-5.77, 4.1, 36.18], [-4.66, 5.68, 36.18], [-6.89, 4.89, 34.86], [-4.66, 3.31, 34.86], [-4.66, 8.04, 34.86], [-2.42, 6.47, 34.86], [-2.42, 8.83, 33.53], [-3.54, 2.52, 33.53], [-2.42, 4.1, 33.53], [-4.66, 5.68, 33.53], [-1.31, 5.68, 33.53], [-0.19, 7.26, 33.53], [-2.4, 6.38, 32.1], [-4.66, 8.06, 32.15], [-4.61, 3.34, 32.19], [-6.83, 4.85, 32.19], [-2.46, 4.07, 30.82], [-3.54, 7.28, 30.84], [-2.37, 8.73, 30.88], [-0.19, 7.28, 30.81], [-1.31, 10.37, 30.88], [-4.65, 5.81, 30.71], [-2.54, 11.14, 29.61], [-0.29, 9.67, 29.58], [-4.49, 8.3, 29.45], [-2.41, 6.41, 29.24], [-2.19, 8.74, 28.17], [1.2, 8.59, 27.95], [-2.37, 4.0, 28.2], [-4.42, 5.36, 28.18], [-1.12, 5.49, 28.25], [-0.21, 7.24, 28.11], [-4.06, 7.47, 26.89], [-2.32, 11.02, 26.86]], "relaxed_positions_A": [[-4.47, 6.31, 6.98], [-4.47, 9.47, 7.17], [-2.22, 9.48, 9.21], [-2.24, 6.32, 9.08], [-4.47, 6.31, 11.45], [-4.47, 9.47, 11.45], [-2.23, 9.47, 13.68], [-2.23, 6.31, 13.68], [-4.47, 6.31, 15.91], [-4.47, 9.47, 15.91], [-2.23, 9.47, 18.14], [-2.23, 6.31, 18.14], [-4.5, 6.36, 20.52], [-4.46, 9.48, 20.26], [-2.21, 9.36, 22.2], [-2.26, 6.05, 22.94], [-5.0, 6.23, 24.61], [-4.54, 8.73, 23.52], [4.46, 6.31, 6.98], [-0.0, 3.15, 7.17], [-6.69, 9.48, 9.21], [-6.7, 6.32, 9.08], [0.0, 0.0, 11.45], [0.0, 3.16, 11.45], [2.23, 3.16, 13.68], [-6.7, 6.31, 13.68], [0.0, 0.0, 15.91], [0.0, 3.16, 15.91], [2.23, 3.16, 18.14], [-6.7, 6.31, 18.14], [4.17, 6.33, 20.51], [0.07, 3.11, 20.33], [1.75, 2.89, 22.81], [-6.96, 6.02, 22.48], [-4.62, 11.5, 24.8], [0.6, 1.77, 25.53], [-0.0, 6.31, 6.98], [-0.0, 9.47, 7.17], [-2.22, 3.16, 9.21], [2.23, 6.32, 9.08], [0.0, 6.31, 11.45], [0.0, 9.47, 11.45], [-2.23, 3.16, 13.68], [2.23, 6.31, 13.68], [0.0, 6.31, 15.91], [-4.47, 3.16, 15.91], [-2.23, 3.16, 18.14], [2.23, 6.31, 18.14], [-0.05, 6.18, 20.5], [-0.02, 9.39, 20.25], [-1.75, 3.25, 24.57], [2.0, 6.25, 22.98], [-0.12, 6.98, 24.96], [-4.32, 3.1, 26.89], [-2.48, 1.78, 50.55], [-0.25, 4.94, 50.55], [1.93, 5.77, 49.6], [-7.93, 5.64, 49.31], [-7.06, 7.39, 49.33], [-0.3, 2.62, 49.6], [-5.7, 8.8, 49.31], [-4.82, 10.55, 49.33], [1.88, 3.43, 48.35], [-0.3, 4.98, 47.88], [-0.35, 0.28, 48.34], [-2.53, 1.82, 47.87], [-6.9, 7.28, 46.72], [0.93, 4.11, 46.77], [2.06, 5.67, 46.77], [-4.67, 10.43, 46.72], [-1.3, 0.95, 46.77], [-0.17, 2.52, 46.77], [-2.34, 1.69, 45.34], [-0.12, 0.12, 45.51], [-0.11, 4.84, 45.34], [2.11, 3.27, 45.51], [2.08, 5.67, 44.09], [-7.97, 5.67, 44.09], [-6.85, 7.25, 44.09], [-0.16, 2.51, 44.09], [-5.74, 8.82, 44.09], [-4.62, 10.4, 44.09], [2.08, 3.3, 42.76], [-0.16, 4.88, 42.76], [-0.16, 0.14, 42.76], [-2.39, 1.72, 42.76], [-6.85, 7.25, 41.43], [0.96, 4.09, 41.43], [2.08, 5.67, 41.43], [-4.62, 10.4, 41.43], [-1.27, 0.93, 41.43], [-0.16, 2.51, 41.43], [-2.39, 1.72, 40.1], [-0.16, 0.14, 40.1], [-0.16, 4.88, 40.1], [2.08, 3.3, 40.1], [2.08, 5.67, 38.77], [-7.97, 5.67, 38.77], [-6.85, 7.25, 38.77], [-0.16, 2.51, 38.77], [-5.74, 8.82, 38.77], [-4.62, 10.4, 38.77], [2.08, 3.3, 37.44], [-0.16, 4.88, 37.44], [-0.16, 0.14, 37.44], [-2.39, 1.72, 37.44], [-6.85, 7.25, 36.11], [0.96, 4.09, 36.11], [2.08, 5.67, 36.11], [-4.62, 10.4, 36.11], [-1.27, 0.93, 36.11], [-0.16, 2.51, 36.11], [-2.39, 1.72, 34.79], [-0.16, 0.14, 34.79], [-0.16, 4.88, 34.79], [2.08, 3.3, 34.79], [2.08, 5.67, 33.46], [-7.97, 5.67, 33.46], [-6.85, 7.25, 33.46], [-0.16, 2.51, 33.46], [-5.74, 8.82, 33.46], [-4.62, 10.4, 33.46], [2.08, 3.27, 32.12], [-0.17, 4.88, 32.16], [-0.07, 0.11, 32.04], [-2.46, 1.77, 32.18], [-6.79, 7.32, 30.84], [1.01, 4.02, 30.78], [2.14, 5.61, 30.77], [-4.65, 10.4, 30.85], [-1.29, 0.94, 30.83], [-0.11, 2.46, 30.72], [2.13, 7.94, 29.44], [4.35, 6.16, 28.5], [-0.19, 4.94, 29.59], [1.98, 3.35, 29.45], [2.0, 5.59, 28.14], [-7.48, 5.64, 28.08], [-6.63, 7.28, 28.08], [-0.08, 2.39, 27.93], [-5.36, 8.48, 27.89], [-5.61, 9.92, 27.14], [-0.12, 4.78, 26.9], [2.11, 7.91, 26.84], [-6.94, 4.94, 50.55], [-4.71, 8.1, 50.55], [-2.54, 8.93, 49.6], [-3.47, 2.48, 49.31], [-2.6, 4.23, 49.33], [-4.77, 5.77, 49.6], [-1.23, 5.64, 49.31], [-0.36, 7.39, 49.33], [-2.58, 6.59, 48.35], [-4.77, 8.14, 47.88], [-4.82, 3.43, 48.34], [-7.0, 4.98, 47.87], [-2.43, 4.12, 46.72], [-3.54, 7.27, 46.77], [-2.4, 8.83, 46.77], [-0.2, 7.28, 46.72], [-5.77, 4.11, 46.77], [-4.63, 5.68, 46.77], [-6.81, 4.84, 45.34], [-4.59, 3.27, 45.51], [-4.58, 8.0, 45.34], [-2.35, 6.43, 45.51], [-2.39, 8.82, 44.09], [-3.5, 2.51, 44.09], [-2.39, 4.09, 44.09], [-4.62, 5.67, 44.09], [-1.27, 5.67, 44.09], [-0.16, 7.25, 44.09], [-2.39, 6.46, 42.76], [-4.62, 8.03, 42.76], [-4.62, 3.3, 42.76], [-6.85, 4.88, 42.76], [-2.39, 4.09, 41.43], [-3.5, 7.25, 41.43], [-2.39, 8.82, 41.43], [-0.16, 7.25, 41.43], [-5.74, 4.09, 41.43], [-4.62, 5.67, 41.43], [-6.85, 4.88, 40.1], [-4.62, 3.3, 40.1], [-4.62, 8.03, 40.1], [-2.39, 6.46, 40.1], [-2.39, 8.82, 38.77], [-3.5, 2.51, 38.77], [-2.39, 4.09, 38.77], [-4.62, 5.67, 38.77], [-1.27, 5.67, 38.77], [-0.16, 7.25, 38.77], [-2.39, 6.46, 37.44], [-4.62, 8.03, 37.44], [-4.62, 3.3, 37.44], [-6.85, 4.88, 37.44], [-2.39, 4.09, 36.11], [-3.5, 7.25, 36.11], [-2.39, 8.82, 36.11], [-0.16, 7.25, 36.11], [-5.74, 4.09, 36.11], [-4.62, 5.67, 36.11], [-6.85, 4.88, 34.79], [-4.62, 3.3, 34.79], [-4.62, 8.03, 34.79], [-2.39, 6.46, 34.79], [-2.39, 8.82, 33.46], [-3.5, 2.51, 33.46], [-2.39, 4.09, 33.46], [-4.62, 5.67, 33.46], [-1.27, 5.67, 33.46], [-0.16, 7.25, 33.46], [-2.42, 6.41, 32.08], [-4.62, 8.05, 32.1], [-4.59, 3.36, 32.13], [-6.84, 4.86, 32.13], [-2.36, 4.04, 30.83], [-3.45, 7.23, 30.79], [-2.29, 8.76, 30.85], [-0.12, 7.23, 30.83], [-1.24, 10.36, 30.84], [-4.69, 5.73, 30.7], [-2.46, 11.05, 29.52], [-0.15, 9.6, 29.46], [-4.51, 8.29, 29.46], [-2.47, 6.48, 29.38], [-2.2, 8.74, 28.23], [1.09, 8.68, 28.03], [-2.36, 4.09, 28.08], [-4.41, 5.45, 28.26], [-1.08, 5.46, 28.17], [-0.23, 7.2, 28.04], [-4.19, 7.64, 26.98], [-2.4, 10.98, 26.85]], "largest_force_eV_per_A": 0.285}, "notes_on_the_results": {"warnings": ["The slab of CsH carries a field, by which its levels are put 0.38 eV higher at the interface than in its middle. The values are less sure for that.", "The slab of SrMnO₃ carries a field, by which its levels are put 0.16 eV lower at the interface than in its middle. The values are less sure for that.", "SrMnO₃'s bare levels, and so the dipole, are those of its partly filled plane, and may be far from a real surface's. So may the line-up, where the crystals hardly bond.", "In r²SCAN's narrower gaps the two crystals' bands overlap, so charge that passes between them may make the offsets too small.", "The joined cell has rearranged, moving an atom of H in CsH by 2.1 Å and an atom of O in SrMnO₃ by 1.5 Å, and another search could end elsewhere.", "Alone, the slab of SrMnO₃ has rearranged, moving an atom of O by 2.6 Å. Its bare levels are that slab's, and the work is measured against it.", "Relaxation hadn't settled in the joined cell (0.28 eV/Å).", "The joined cell is the search's own, and wasn't started again from the lower bare film, so it may not be the lowest. A lower one would have a higher work, and could have another line-up and dipole.", "The comparison with measurements had each search's own bare slabs and joined cell, so it doesn't test a work that is found this way."], "why_null": "Values of bare_ionisation_energy_eV, bare_electron_affinity_eV and interface_dipole_eV that aren't known to be sound are left out."}, "run_times": ["structure search with the learned potential PET-MAD and D3 (234 atoms): 1,267 s on 16 vCPUs (AMD EPYC).", "r²SCAN+rVV10 potentials and edges of a bulk crystal in our DFT code, 2 runs (2 to 10 atoms): 3 to 9 s each on 16 vCPUs (AMD EPYC).", "HSE06 band edges of a bulk crystal in our DFT code, 2 runs (2 to 10 atoms): 4 to 10 s each on 16 vCPUs (AMD EPYC).", "r²SCAN+rVV10 relaxation of a slab in our DFT code, 6 runs (54 to 234 atoms): 18 to 3,995 s each on 16 vCPUs (AMD EPYC, Intel Xeon).", "r²SCAN+rVV10 relaxation of a slab in our DFT code (234 atoms): 9,261 s on 16 vCPUs (Intel Xeon).", "r²SCAN+rVV10 single point of a slab in our DFT code (234 atoms): 715 s on 60 vCPUs (Intel Xeon).", "r²SCAN+rVV10 single point of a slab in our DFT code, 2 runs (54 to 180 atoms): 22 to 532 s each on 16 vCPUs (AMD EPYC, Intel Xeon).", "r²SCAN+rVV10 relaxation of the film that starts from the table's slab in our DFT code (180 atoms): 547 s on 16 vCPUs (Intel Xeon).", "r²SCAN+rVV10 single point of the film that starts from the table's slab in our DFT code (180 atoms): 275 s on 16 vCPUs (Intel Xeon).", "HSE06 band edges of CsH, at listed points and over the zone, in our DFT code (2 atoms): 8 s on 16 vCPUs (AMD EPYC).", "HSE06 band edges of SrMnO₃, at listed points and over the zone, in our DFT code (10 atoms): 13 s on 16 vCPUs (AMD EPYC)."]}